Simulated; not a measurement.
{"subject": "Segregation of H to the Σ5 (210)[001] symmetric tilt boundary of W (bcc)", "series": ["Guests at the Σ5 (210)[001] symmetric tilt boundary of W (bcc), in which the guest changes", "H at the grain boundaries of W (bcc), in which the boundary changes", "H at the Σ5 (210)[001] symmetric tilt boundary of bcc metals, in which the host changes"], "method": "Plane-wave PAW r²SCAN, at a cutoff of 510 eV, with no spin–orbit coupling, zero-point energy or entropy. The periodic cell has 146 sites and one guest for every 0.90 nm² of the boundary, 7.1 Å from its images. Its size is fixed, and its second boundary, whose atoms are held, is 13.2 Å away. The learned potential PET-MAD proposed forms at the boundary from 94 starts. r²SCAN relaxed 11 of those forms, mostly the likeliest to be lowest. The perfect crystal, in a cell of 128 sites, was searched likewise. The starts had the guest both on sites and in holes, and an atom that it replaces goes to the perfect crystal. A guest beside a vacancy wasn't tried, and a large one may lie lower there. Relaxations ran to 0.015 eV/Å, looser than the program's default, on 4 k-points with a Gaussian smearing of 0.25 eV. Each energy is a single point on 24 k-points, at a smearing of 0.15 eV, with a search for lower electronic states, extrapolated to no smearing. In those the program solves a few k-points and interpolates to the rest, which isn't its default, and the search's trials take a coarser mesh. The other cells' meshes are about as dense. The other methods are such single points on r²SCAN's lowest structures, scaled to their own volume of W: PBEsol (480 eV, lengths × 0.9952) and RPBE (480 eV, lengths × 1.0091). Neighbours are an element's atoms up to 1.25 times as far as its nearest. A segregation energy is a form's energy less that of the guest's lowest form in the perfect crystal, so a negative one means that the boundary binds it. Whether the guest would dissolve or precipitate isn't tested.", "known_errors": "In our tests on 14 cases in metals, twice the area moved the lowest segregation energy by 0.04 eV on average (6% of the mean size, and at most 0.20 eV), and the change in the work of separation by 0.05 eV on average (5% of the mean size, and at most 0.39 eV). Harder searches on other potentials found a form over 0.05 eV lower, in the bulk or at the boundary, in none of 40 random cases, and on the faces in 1 of 40.", "lab_check": "This sort missed its lab check, of segregation energies in metals. Differences between guests' enthalpies in one metal were off by 0.43 eV, or 139% of their measured size. The median of three of our higher-energy boundaries stood for a polycrystal. Ours is the lowest site's energy at 0 K, while a measurement is made hot, and averages over many sites.", "clean_boundary": {"method": "r²SCAN", "crystal": "bcc", "sigma": 5, "disorientation_deg": 36.87, "energy_J_m2": 2.856, "excess_volume_A": 0.3, "work_of_separation_J_m2": 5.21, "roomiest_hole_radius_A": 2.09, "roomiest_hole_radius_in_the_bulk_A": 1.77, "repeat_in_coincidence_cells": 4, "found_by": "A search of 7,752 trials on interatomic potentials, ranked by the learned PET-MAD, varied the grains' slide, the boundary's number of atoms and its repeat, at the crystal's composition. r²SCAN relaxed the lowest candidates, and this is the lowest of those that ended soundly, or the simplest that ties with it. Another form lies within 3% of its energy."}, "in_the_perfect_crystal": [{"form": "interstitial", "r²SCAN": {"nearest_site_of_the_clean_cell_A": 1.77, "guest_to_neighbours_A": {"W": [1.83, 1.83, 1.83, 1.83]}, "guest_Voronoi_volume_A3": 8.8, "largest_move_of_the_host_A": 0.06, "guest_Bader_charge_e": -0.59}}], "at_the_boundary": [{"form": "interstitial, 0.2 Å from the plane", "such_places_per_nm2": 2.23, "r²SCAN": {"nearest_site_of_the_clean_cell_A": 1.89, "guest_to_neighbours_A": {"W": [1.97, 1.99, 2.02, 2.07]}, "guest_Voronoi_volume_A3": 11.4, "largest_move_of_the_host_A": 0.08, "guest_Bader_charge_e": -0.53, "segregation_energy_eV": -1.03}}, {"form": "interstitial, 0.5 Å from the plane", "such_places_per_nm2": 2.23, "r²SCAN": {"nearest_site_of_the_clean_cell_A": 1.93, "guest_to_neighbours_A": {"W": [1.95, 1.99, 2.0, 2.01]}, "guest_Voronoi_volume_A3": 11.2, "largest_move_of_the_host_A": 0.07, "guest_Bader_charge_e": -0.54, "segregation_energy_eV": -1.01}}, {"form": "interstitial, 0.4 Å from the plane", "such_places_per_nm2": 2.23, "r²SCAN": {"nearest_site_of_the_clean_cell_A": 1.97, "guest_to_neighbours_A": {"W": [1.98, 2.05, 2.11, 2.19, 2.19]}, "guest_Voronoi_volume_A3": 10.5, "largest_move_of_the_host_A": 0.08, "guest_Bader_charge_e": -0.5, "segregation_energy_eV": -1.0}}, {"form": "interstitial, 0.3 Å from the plane", "such_places_per_nm2": 2.23, "r²SCAN": {"nearest_site_of_the_clean_cell_A": 1.89, "guest_to_neighbours_A": {"W": [1.96, 1.96, 1.98, 2.2]}, "guest_Voronoi_volume_A3": 11.3, "largest_move_of_the_host_A": 0.08, "guest_Bader_charge_e": -0.52, "segregation_energy_eV": -0.99}}, {"form": "interstitial, 0.5 Å from the plane", "such_places_per_nm2": 2.23, "r²SCAN": {"nearest_site_of_the_clean_cell_A": 1.92, "guest_to_neighbours_A": {"W": [1.96, 1.99, 2.0, 2.03]}, "guest_Voronoi_volume_A3": 11.2, "largest_move_of_the_host_A": 0.07, "guest_Bader_charge_e": -0.53, "segregation_energy_eV": -0.97}}, {"form": "interstitial, 0.4 Å from the plane", "such_places_per_nm2": 2.23, "r²SCAN": {"nearest_site_of_the_clean_cell_A": 1.91, "guest_to_neighbours_A": {"W": [1.95, 1.95, 2.05, 2.06]}, "guest_Voronoi_volume_A3": 11.1, "largest_move_of_the_host_A": 0.06, "guest_Bader_charge_e": -0.54, "segregation_energy_eV": -0.97}}], "lowest_form": {"segregation_energy_eV": {"r²SCAN": -1.03, "PBEsol": -1.05, "RPBE": -0.97}, "agreement": "The methods agree on the sign. In r²SCAN, PBEsol and RPBE the boundary binds the guest. They span 0.08 eV, or 8% of the largest."}, "cohesion": {"method": "The cell is parted at the weakest cut that was found for the clean boundary (others may be as weak) by 13 Å of vacuum, with a dipole correction, and relaxed. The change in the work of separation is the guest's energy on the faces less that in its lowest form at the boundary (Rice and Wang's measure), so a positive one strengthens it and a negative one embrittles it. This is ideal brittle parting, with no plasticity, and it matters only as far as the guest gathers there. r²SCAN relaxed 11 of the potential's forms on the faces. Places that would also send a loosely bound W atom of the face to the perfect crystal aren't counted.", "lab_check": "This sort passed its lab check, of the sign of a guest's effect on cohesion in metals. Most of those measurements are loose, and the size of the change is unchecked.", "with_the_guest_in_its_lowest_form_on_or_just_under_either_face": {"form": "added, 1.0 Å beyond the outermost plane of a face", "r²SCAN": {"guest_to_neighbours_A": {"W": [1.89, 1.91]}, "largest_move_of_the_host_A": 0.08, "guest_Bader_charge_e": -0.48, "change_in_work_function_eV": 0.08, "segregation_energy_eV": -1.93}, "change_in_work_of_separation_eV_per_guest": {"r²SCAN": -0.9, "PBEsol": -0.75, "RPBE": -0.88}, "at_this_coverage": {"r²SCAN": {"J_m2": -0.16, "percent_of_the_clean_work": -3.1}}, "agreement": "The methods agree on the sign. In r²SCAN, PBEsol and RPBE it lowers the work of separation of the boundary. They span 0.15 eV, or 17% of the largest."}, "with_the_guest_left_where_that_cut_finds_it": {"form": "added, in the outermost plane of a face", "r²SCAN": {"guest_to_neighbours_A": {"W": [1.92, 2.04, 2.05]}, "largest_move_of_the_host_A": 0.06, "guest_Bader_charge_e": -0.49, "change_in_work_function_eV": -0.04, "segregation_energy_eV": -1.7}, "change_in_work_of_separation_eV_per_guest": {"r²SCAN": -0.68, "PBEsol": -0.6, "RPBE": -0.65}, "at_this_coverage": {"r²SCAN": {"J_m2": -0.12, "percent_of_the_clean_work": -2.3}}, "agreement": "The methods agree on the sign. In r²SCAN, PBEsol and RPBE it lowers the work of this parting, which isn't the easiest. They span 0.08 eV, or 12% of the largest."}}, "structure": {"about": "The lowest form at the boundary, relaxed in r²SCAN, in Å, from the guest outwards. The boundary is normal to z.", "cell": [[12.676, 0.0, 0.0], [0.0, 7.086, 0.0], [0.0, 0.0, 26.468]], "atoms": "H 0.00 0.00 0.00; W -0.06 0.61 1.87; W 0.05 -1.91 0.59; W 1.57 0.44 -1.20; W -1.59 0.48 -1.23; W -0.02 -1.65 -2.09; W -0.04 2.82 -0.80; W -2.47 -1.85 0.26; W 2.63 -1.92 0.37; W 1.52 2.74 1.31; W -1.60 2.76 1.30; W 1.53 -1.53 2.77; W -1.63 -1.54 2.74; W 3.14 0.53 1.76; W -0.02 1.21 -3.46; W -3.25 0.50 1.71; W 3.20 -1.58 -2.16; W -3.21 -1.57 -2.24; W 3.17 2.74 -0.81; W -3.22 2.75 -0.82; W 1.53 1.26 4.04; W -1.64 1.26 4.02; W 1.57 -0.88 -4.22; W -1.59 -0.87 -4.25; W 1.58 3.36 -2.86; W -1.62 3.37 -2.87; W -0.05 3.41 3.39; W -0.06 -0.85 4.79; W 3.15 1.22 -3.51; W -3.19 1.23 -3.53; W 4.72 0.53 -1.29; W -4.76 0.55 -1.32; W -4.95 -1.92 -0.07; W 5.15 -1.90 0.08; W 4.64 -1.57 2.63; W 4.68 2.76 1.29; W -4.80 -1.60 2.54; W -4.78 2.79 1.28; W 3.09 3.39 3.36; W -3.21 3.39 3.35; W 3.12 -0.85 4.76; W -0.01 -3.01 -4.95; W -3.24 -0.85 4.73; W 1.57 1.95 -5.63; W -1.60 1.95 -5.65; W 4.69 1.24 3.98; W -0.01 -0.17 -6.34; W -4.81 1.23 3.95; W 4.74 -0.87 -4.28; W 1.53 -2.99 5.51; W -1.64 -2.99 5.49; W -0.06 1.97 6.16; W -4.77 -0.86 -4.29; W 4.75 3.37 -2.88; W 6.30 0.45 1.67; W -4.78 3.39 -2.90; W 3.16 -3.01 -4.97; W -3.19 -3.00 -5.00; W 6.32 -1.55 -2.29; W 6.32 2.71 -0.82; W 1.53 -0.15 6.90; W -1.64 -0.15 6.88; W 3.16 -0.17 -6.37; W -3.18 -0.16 -6.39; W 3.11 1.97 6.15; W -3.23 1.97 6.13; W 6.32 1.24 -3.55; W 1.57 -2.29 -7.08; W -1.60 -2.28 -7.09; W 4.74 1.95 -5.67; W -4.77 1.95 -5.68; W 4.69 -2.99 5.45; W -4.81 -2.99 5.43; W 6.28 3.38 3.33; W 6.28 -0.86 4.70; W -0.06 -2.27 7.61; W -0.01 2.67 -7.73; W 4.70 -0.16 6.85; W -4.81 -0.16 6.82; W 3.11 -2.27 7.59; W -3.23 -2.27 7.58; W 6.32 -3.01 -5.02; W 1.57 0.53 -8.46; W -1.60 0.53 -8.48; W 3.15 2.67 -7.76; W -3.18 2.67 -7.79; W 4.74 -2.29 -7.11; W -1.65 2.68 8.27; W 1.53 2.68 8.29; W -4.77 -2.28 -7.12; W 6.28 1.96 6.11; W 6.33 -0.16 -6.42; W -0.06 0.55 9.02; W -0.01 -1.57 -9.21; W 3.10 0.54 8.99; W -3.22 0.54 8.97; W 4.75 0.53 -8.51; W -4.77 0.54 -8.54; W 4.70 2.68 8.24; W 3.16 -1.57 -9.23; W -4.81 2.68 8.22; W -3.18 -1.56 -9.25; W -1.64 -1.55 9.74; W 1.53 -1.54 9.77; W 6.28 -2.28 7.56; W 6.33 2.67 -7.81; W 1.56 3.37 -9.86; W -0.01 1.22 -10.47; W -1.58 3.38 -9.87; W 4.70 -1.56 9.71; W -0.06 3.39 10.38; W -4.81 -1.57 9.69; W 6.28 0.54 8.94; W 3.14 1.23 -10.51; W -3.13 1.25 -10.60; W -1.69 1.26 11.08; W 6.33 -1.55 -9.29; W 3.13 3.39 10.37; W 1.53 1.28 11.18; W -3.24 3.39 10.35; W 4.73 3.38 -9.89; W -4.76 3.39 -9.90; W 1.59 -0.89 -11.43; W -1.62 -0.85 -11.48; W 4.71 1.24 10.99; W -4.81 1.22 10.95; W -0.04 -0.78 12.05; W -0.01 -3.04 -11.93; W -3.20 -0.85 11.96; W 3.08 -0.82 12.01; W 6.32 1.28 -10.70; W 4.77 -0.82 -11.53; W -4.79 -0.78 -11.56; W 6.29 3.37 10.34; W 3.12 -3.08 -11.94; W -3.16 -3.07 -11.94; W 1.43 1.59 -12.67; W -1.66 -3.07 12.42; W 1.55 -3.11 12.44; W -1.15 1.59 -12.85; W 6.26 -0.89 11.91; W 4.73 -3.08 12.42; W -4.81 -3.04 12.41; W 3.93 1.48 -12.99; W -3.67 1.59 -13.14; W 6.30 -3.11 -11.96; W -6.25 1.59 13.16"}, "run_times": ["relaxations with the learned potential PET-MAD, which propose the guest's sites, 4 runs (128 to 146 atoms): 102 to 302 s each on 16 vCPUs (AMD EPYC, Intel Xeon).", "r²SCAN relaxation, 3 runs (128 to 129 atoms): 126 to 906 s each on 8 vCPUs (AMD EPYC, Intel Xeon).", "r²SCAN single point, with a search for lower electronic states, in the DFT code, 2 runs (128 to 129 atoms): 486 to 522 s each on 16 vCPUs (AMD EPYC, Intel Xeon).", "PBEsol stresses of the perfect crystal, for its lattice, in the DFT code (1 atoms): 4 s on 16 vCPUs (AMD EPYC).", "PBEsol single point, with a search for lower electronic states, in the DFT code, 6 runs (129 to 147 atoms): 15 to 47 s each on one H100.", "PBEsol single point, with a search for lower electronic states, in the DFT code (128 atoms): 142 s on 16 vCPUs (Intel Xeon).", "RPBE stresses of the perfect crystal, for its lattice, in the DFT code (1 atoms): 5 s on 16 vCPUs (AMD EPYC).", "RPBE single point, with a search for lower electronic states, in the DFT code, 7 runs (128 to 147 atoms): 15 to 43 s each on one H100.", "r²SCAN relaxation, 9 runs (146 to 147 atoms): 218 to 962 s each on 16 vCPUs (AMD EPYC, Intel Xeon).", "r²SCAN single point, with a search for lower electronic states, in the DFT code, 11 runs (146 to 147 atoms): 44 to 172 s each on one H100.", "r²SCAN relaxation, 21 runs (145 to 147 atoms): 12 to 25 s each on one H100."]}